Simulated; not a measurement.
{"property": "segregation of a dopant, solute or vacancy to a planar fault", "host": "Ru", "host_structure": "hcp", "fault": "coherent twin boundary on (1 0 -1 1)", "guest": "Si on a site of Ru", "series": ["Guests on sites of Ru at the coherent twin boundary on (1 0 -1 1) in hcp Ru"], "definition": "A segregation energy is that of the cell with the guest at a site, less that with it at the reference, 8.4 Å from the fault's middle. A negative one means that the fault binds the guest. The crystal is mirrored across the boundary.", "method": "r²SCAN, with plane waves and PAW, in a fixed periodic cell of 252 sites, in which the faults lie 19 Å apart and the guest 9.7 Å from its images. The learned potential PET-MAD, which knows no charge, relaxed 15 starts, with the guest or its neighbours pushed off each site. r²SCAN relaxed every atom, from each ideal site, keeping each start's symmetry. The plane waves faded out smoothly about a cutoff of 450 eV, with Gaussian smearing of 0.2 eV, and energies are taken to zero width. It was relaxed on 4×3×1 k-points, and its energy is on 7×6×1 (generalised). The DFT code's search for lower electronic states ran on each final structure, on the coarser mesh, and included magnetic ones. PBEsol and RPBE repeated the main sites as single points on r²SCAN's structures, at 360 and 360 eV. The structures were scaled by 0.996 for PBEsol and 1.011 for RPBE, which brings the pure host to that functional's own volume. There is no spin–orbit coupling, and no vibration or temperature. Neighbours are listed out to 3.22 Å, or to 1.22 times the nearest one's distance if that is more.", "known_errors": "These segregation energies haven't been checked against measurements. Wider or longer cells, or denser k-meshes, moved the energies of ten substitutional solutes in nonmagnetic elemental metals by 0.005 eV (5%) on average, and at most by 0.02. Larger cells weren't tried in compounds. A search with three times the starts and no symmetry changed one of 13 cases drawn at random, none of them an interstitial, by over 0.01 eV. That was Ni in TiN, by 0.06, which can leave its site in several directions. A metal's expansion is an estimate, corrected by the finer mesh's stress and a guessed stiffness, and can differ by 0.05 Å from its relaxed structure's.", "segregation_energy_on_the_tighter_site_in_the_fault's_middle_plane_eV": {"r2SCAN": -0.792, "PBEsol": -0.788, "RPBE": -0.742}, "agreement": "The methods agree on the sign. They span 0.05, or 6% of their mean size.", "sites": [{"height_ang": 0.0, "segregation_energy_eV": {"r2SCAN": -0.792, "PBEsol": -0.788, "RPBE": -0.742}, "r2SCAN": {"without_the_guest": {"neighbours_ang": "2 Ru at 2.526, 4 Ru at 2.610, 2 Ru at 2.617, 1 Ru at 2.623, 2 Ru at 2.704", "bader_charge_e": 0.0}, "neighbours_ang": "2 Ru at 2.499, 1 Ru at 2.589, 4 Ru at 2.605, 2 Ru at 2.650, 2 Ru at 2.693", "move_off_the_site_ang": 0.06, "bader_charge_e": 0.4, "segregation_on_the_coarser_mesh_eV": -0.825}}, {"height_ang": 0.0, "segregation_energy_eV": {"r2SCAN": 0.236, "PBEsol": 0.217, "RPBE": 0.21}, "r2SCAN": {"without_the_guest": {"neighbours_ang": "2 Ru at 2.617, 1 Ru at 2.623, 2 Ru at 2.704, 4 Ru at 2.726, 4 Ru at 2.886", "bader_charge_e": 0.0}, "neighbours_ang": "2 Ru at 2.586, 1 Ru at 2.612, 2 Ru at 2.701, 4 Ru at 2.735, 4 Ru at 2.919", "move_off_the_site_ang": 0.01, "bader_charge_e": 0.33, "segregation_on_the_coarser_mesh_eV": 0.197}}, {"height_ang": -1.89, "segregation_energy_eV": {"r2SCAN": -0.074}, "r2SCAN": {"without_the_guest": {"neighbours_ang": "3 Ru at 2.609, 1 Ru at 2.675, 2 Ru at 2.685, 2 Ru at 2.704, 2 Ru at 2.716, 2 Ru at 2.726", "bader_charge_e": -0.01}, "neighbours_ang": "1 Ru at 2.528, 2 Ru at 2.606, 1 Ru at 2.659, 2 Ru at 2.668, 2 Ru at 2.709, 2 Ru at 2.745, 2 Ru at 2.759", "move_off_the_site_ang": 0.06, "bader_charge_e": 0.35, "segregation_on_the_coarser_mesh_eV": -0.103}}, {"height_ang": -8.07, "segregation_energy_eV": {"r2SCAN": 0.024}, "r2SCAN": {"without_the_guest": {"neighbours_ang": "6 Ru at 2.642, 6 Ru at 2.705", "bader_charge_e": 0.0}, "neighbours_ang": "3 Ru at 2.640, 2 Ru at 2.644, 1 Ru at 2.649, 4 Ru at 2.706, 2 Ru at 2.714", "move_off_the_site_ang": 0.0, "bader_charge_e": 0.34, "segregation_on_the_coarser_mesh_eV": 0.019}}, {"height_ang": -8.41, "role": "the reference", "stands_at_eV": 0.0, "r2SCAN": {"without_the_guest": {"neighbours_ang": "6 Ru at 2.643, 4 Ru at 2.702, 2 Ru at 2.705", "bader_charge_e": 0.0}, "neighbours_ang": "6 Ru at 2.644, 2 Ru at 2.696, 2 Ru at 2.706, 2 Ru at 2.718", "move_off_the_site_ang": 0.01, "bader_charge_e": 0.34}}], "relaxation_volume_at_the_reference_from_the_cell's_pressure_r2SCAN_ang3": -0.9, "clean_fault_r2SCAN": {"energy_mJ_per_m2": 589, "expansion_along_the_normal_ang": 0.06, "volume_for_each_site_ang3": 13.55}, "perfect_crystal_r2SCAN": {"space_group": "P6_3/mmc (194)", "unstrained_cell_to_which_the_indices_refer": {"a_ang": 2.704, "b_ang": 2.704, "c_ang": 4.263, "alpha": 90.0, "beta": 90.0, "gamma": 120.0}, "bulk_modulus_at_fixed_shape_and_sites_GPa": 338}, "structures_r2SCAN": {"about": "The atoms are those nearest the guest, in Å from it, with z along the fault's normal.", "cell_ang": [[0.0, -9.727, 0.0], [9.465, 4.864, 0.0], [0.0, 0.0, 37.078]], "at_a_height_of_0.0_ang": ["Si 0.000 0.000 0.000", "Ru 0.000 -1.153 -2.217", "Ru 0.000 -1.153 2.217", "Ru 0.000 2.589 0.000", "Ru 1.376 1.139 -1.895", "Ru 1.376 1.139 1.895", "Ru -1.376 1.139 -1.895", "Ru -1.376 1.139 1.895", "Ru 1.317 -2.300 0.000", "Ru -1.317 -2.300 0.000", "Ru 2.692 -0.061 0.000", "Ru -2.692 -0.061 0.000", "Ru 2.706 -1.150 -2.280", "Ru 2.706 -1.150 2.280", "Ru -2.706 -1.150 -2.280", "Ru -2.706 -1.150 2.280", "Ru -2.712 2.563 0.000", "Ru 2.712 2.563 0.000", "Ru 0.000 -3.714 -1.866", "Ru 0.000 -3.714 1.866", "Ru 1.349 -0.027 -4.286", "Ru 1.349 -0.027 4.286", "Ru -1.349 -0.027 -4.286", "Ru -1.349 -0.027 4.286", "Ru 0.000 2.227 -3.963", "Ru 0.000 2.227 3.963", "Ru -1.349 3.714 -2.268", "Ru -1.349 3.714 2.268", "Ru 1.349 3.714 -2.268", "Ru 1.349 3.714 2.268"], "at_the_reference": ["Si 0.000 0.000 0.000", "Ru 0.000 1.138 2.385", "Ru -1.341 -1.496 -1.718", "Ru 1.341 -1.496 -1.718", "Ru 1.342 2.252 0.344", "Ru -1.342 2.252 0.344", "Ru 0.000 -2.628 0.319", "Ru -1.364 -1.115 2.041", "Ru 1.364 -1.115 2.041", "Ru 2.706 -0.001 0.006", "Ru -2.706 -0.001 0.006", "Ru 1.345 1.137 -2.071", "Ru -1.345 1.137 -2.071", "Ru -2.709 -2.615 0.337", "Ru 2.709 -2.615 0.337", "Ru 2.706 1.124 2.390", "Ru -2.706 1.124 2.390", "Ru 0.000 -0.364 -3.770", "Ru 0.000 3.381 -1.720", "Ru 0.000 -3.718 -2.051", "Ru 0.000 3.732 2.033", "Ru 1.351 -0.003 4.431", "Ru -1.351 -0.003 4.431", "Ru -1.351 -3.740 2.387", "Ru 1.351 -3.740 2.387", "Ru 4.056 2.250 0.336", "Ru -4.056 2.250 0.336", "Ru -2.704 -0.363 -3.767", "Ru -4.058 -1.487 -1.719", "Ru 2.704 -0.363 -3.767"]}, "run_times": ["r²SCAN relaxation of the perfect crystal, in the DFT code (2 atoms): 19 s on 8 vCPUs (AMD EPYC).", "a search of a boundary's structures on the learned potential PET-MAD (36 atoms): 39 s on 16 vCPUs (Intel Xeon).", "r²SCAN relaxation of a fault, with single points of it and of the perfect crystal, in the DFT code (36 atoms): 875 s on 16 vCPUs (AMD EPYC).", "a search of a guest's sites and forms on the learned potential PET-MAD (252 atoms): 63 s on 16 vCPUs (Intel Xeon).", "r²SCAN runs of the wide cell without a guest, in the DFT code, 2 runs (252 atoms): 654 to 3,319 s each on 16 vCPUs (Intel Xeon).", "r²SCAN relaxation and single point of a guest at one site, in the DFT code, 5 runs (252 atoms): 2,534 to 11,138 s each on 32 vCPUs (AMD EPYC, Intel Xeon).", "PBEsol search for the perfect crystal's volume, in the DFT code (2 atoms): 7 s on 8 vCPUs (AMD EPYC).", "PBEsol single points on r²SCAN's structures, in the DFT code, 3 runs (252 atoms): 46 to 71 s each on one H100.", "RPBE search for the perfect crystal's volume, in the DFT code (2 atoms): 9 s on 8 vCPUs (AMD EPYC).", "RPBE single points on r²SCAN's structures, in the DFT code, 3 runs (252 atoms): 45 to 51 s each on one H100."]}